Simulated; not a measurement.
{"property": "the binding of an adsorbed atom to a step, and its effect on the step's energy", "crystal": "fcc Cu", "terrace": "(111)", "step": "the A step (close-packed, with a square microfacet)", "guest": "Si", "series": ["Adsorbed atoms at the A step (close-packed, with a square microfacet) on Cu(111), by the guest", "Si adsorbed at steps, by the surface and its step"], "method": "Plane-wave PAW DFT in VASP 6.6.1, in r²SCAN+rVV10, PBEsol and RPBE, with the datasets Si and Cu (made for PBE), a cutoff of 400 eV and 0.3 eV of first-order Methfessel–Paxton smearing, from which the energies are extrapolated to none. In rVV10, b is 11.95. PBEsol relaxed the atoms, keeping their symmetry, until no force passed 0.020 eV/Å, with rough real-space projectors and 8 k-points in the whole zone. Each method's energy is a single point on that structure, stretched to the method's own bulk lattice, on 21 k-points in PBEsol and as dense a mesh in the others. The runs have no spin. There is no spin–orbit, zero-point or thermal term. No reconstruction was tried, though some real faces and edges have one. The slab is a (557) vicinal face of 84 atoms, about 5 layers thick with its lowest 42 atoms held, whose terraces are 12.4 Å wide. It has one guest in each 7.6 Å along the steps. All sites share that cell and k-mesh, and the single points have a dipole correction.", "definitions": "The guest was relaxed from 4 hollow, bridge and top sites in the terrace's middle, and from 6 at the step: the hollows beside its edge or its foot, which is the lower terrace's first bare row, and the edge's bridges and tops. Of those starts, 4 were stopped after at most 15 steps, while still moving and over 0.5 eV above the lowest at the same place. Starts that ended alike are listed once, and one that slid to a repeat of a terrace's site nearer to a step is left out, though it can lie lower. Up to three sites at each place, within 0.15 eV of its lowest, then had each method's single point. No vibrations were calculated, so some sites may be saddles. Sites under the surface, at kinks or in place of a host's atom weren't tried, and may lie lower. The binding is the lowest energy in the terrace's middle less the lowest at the step, so a positive one means that the guest gathers at steps. The ratio of occupancies is the Boltzmann factor of that alone, for dilute guests in equilibrium. The change in the step's energy is for moving one guest from the terraces to each 7.6 Å of step. Distances are PBEsol's, with the edge and the terrace's plane taken at the unrelaxed sites, and neighbours' coordinates are along the step, across it towards the lower terrace, and up from the terrace. A change in the work function is from the clean slab's, is converged only to about 0.04 eV, and is left out where a run's density hadn't settled enough for that.", "known_errors": "This method missed our check against 30 observations of whether a guest gathers at steps, which asked it to beat always guessing steps. The sign of r²SCAN+rVV10's binding was right in 27 of the 29 that it was run on, and PBEsol's and RPBE's in 28 of 30, exactly as many as by that guess. Every wrong sign was that of a binding within about 0.06 eV of zero, and r²SCAN+rVV10's for Fe in Pt compared unlike magnetic states. The test is weak: only two of the observed guests stay on terraces, several were seen as rows and not as single atoms, and it doesn't test the binding's size. Those counts are for our usual k-mesh. On a denser one, r²SCAN+rVV10's binding of S on Cu(100) goes from just under zero to 0.02 eV, which makes that sign wrong too. The cell's size is the largest numerical error that we found. In PBEsol tests of guests on Cu, Mo and Ru, terraces about 1.5 times as wide moved the binding by 0.01 to 0.12 eV, which is 5 to 40% of those over 0.1 eV. From five to seven layers, that of Cu in Mo ranged from 0.30 to 0.35 eV. From five to eight, that of In in Cu fell from 0.13 to 0.09 eV, though on a denser k-mesh only from 0.11 to 0.10. Denser meshes moved four guests' bindings by at most 0.02 eV (17%), but that of S on a thinner slab of Cu(100) from 0.03 to 0.06 eV. For 40 guests on Cu and Ag that we chose for their sensitivity to the mesh, one 1.4 times as dense each way as our usual one moved the bindings by a median of 0.03 eV and by at most 0.05 eV, and those over 0.1 eV by 4 to 30%. On Al, a mesh 1.7 times as dense each way as our usual one moved them by up to 0.05 eV, which took that of Ag from 0.25 to 0.20 eV (20%). Relaxing in each method moved those of In and O on Cu, which have no spin, by under 0.01 eV (5%). In r²SCAN+rVV10 it lowered that of Mo in Cu, whose moment differs between methods, by 0.03 eV (19%). Randomly moved starts found no lower site in four cases.", "binding_to_the_step_eV": {"r²SCAN+rVV10": 1.05, "PBEsol": 1.05, "RPBE": 0.89}, "agreement": "The methods agree on its sign, and their range is 16% of their mean.", "lowest_at_the_step": {"r²SCAN+rVV10": "site 4", "PBEsol": "site 4", "RPBE": "site 4"}, "check_of_the_k_mesh": "On the relaxations' mesh, which is about 1.5 times as coarse each way, PBEsol's binding changes by -67 meV (6%), and its energies relative to the terrace by up to 62 meV.", "log10_of_the_ratio_of_the_best_step_site's_occupancy_to_the_best_terrace_site's": {"25 °C": {"r²SCAN+rVV10": 17.7, "PBEsol": 17.7, "RPBE": 15.1}, "200 °C": {"r²SCAN+rVV10": 11.1, "PBEsol": 11.2, "RPBE": 9.5}, "400 °C": {"r²SCAN+rVV10": 7.8, "PBEsol": 7.8, "RPBE": 6.7}}, "change_in_the_step's_energy_at_this_coverage_meV_per_ang": {"r²SCAN+rVV10": -138, "PBEsol": -138, "RPBE": -114}, "clean_step_energy_from_thicker_slabs_meV_per_ang": {"r²SCAN+rVV10": 132, "PBEsol": 125, "RPBE": 91}, "sites": [{"site": 1, "place": "on the terrace, in an hcp hollow", "nearest_atoms": "3 Cu of the terrace at 2.27 to 2.28 Å", "above_the_terrace's_plane_ang": 1.66, "energy_relative_to_the_lowest_on_the_terrace_eV": {"r²SCAN+rVV10": 0.03, "PBEsol": 0.04, "RPBE": 0.03}}, {"site": 2, "place": "on the terrace, in an fcc hollow", "nearest_atoms": "3 Cu of the terrace at 2.27 to 2.29 Å", "above_the_terrace's_plane_ang": 1.66, "energy_relative_to_the_lowest_on_the_terrace_eV": {"r²SCAN+rVV10": 0.0, "PBEsol": 0.0, "RPBE": 0.0}, "neighbours_from_the_guest_ang": ["Cu -1.32 -0.71 -1.70", "Cu 1.32 -0.71 -1.70", "Cu 0.00 1.54 -1.70", "Cu 0.00 -2.82 -1.63"]}, {"site": 3, "place": "on the terrace", "nearest_atoms": "4 Cu of the terrace at 2.22 to 2.59 Å", "above_the_terrace's_plane_ang": 1.63, "energy_relative_to_the_lowest_on_the_terrace_eV": {"r²SCAN+rVV10": 0.04, "PBEsol": 0.04, "RPBE": 0.03}}, {"site": 4, "place": "at the step", "nearest_atoms": "2 Cu of the foot at 2.33 Å, 2 Cu of the edge at 2.37 Å and 1 Cu of the terrace at 2.40 Å", "beyond_the_edge_ang": 1.96, "above_the_edge_ang": -0.25, "energy_relative_to_the_lowest_on_the_terrace_eV": {"r²SCAN+rVV10": -1.05, "PBEsol": -1.05, "RPBE": -0.89}, "change_in_the_work_function_eV": {"PBEsol": 0.08}, "neighbours_from_the_guest_ang": ["Cu -1.33 -0.46 -1.85", "Cu 1.33 -0.46 -1.85", "Cu -1.27 -1.99 0.17", "Cu 1.27 -1.99 0.17", "Cu 0.00 1.69 -1.71", "Cu 0.00 -2.67 -1.87"]}, {"site": 5, "place": "at the step", "nearest_atoms": "1 Cu of the foot at 2.24 Å, 1 Cu of the edge at 2.37 Å and 2 Cu of the terrace at 2.43 Å", "beyond_the_edge_ang": 2.45, "above_the_edge_ang": -0.29, "energy_above_this_place's_lowest_in_the_relaxations_eV": {"PBEsol": 0.48}}, {"site": 6, "place": "at the step, in an hcp hollow", "nearest_atoms": "1 Cu of the terrace at 2.23 Å and 2 Cu of the edge at 2.28 Å", "beyond_the_edge_ang": -0.85, "above_the_edge_ang": 1.56, "energy_above_this_place's_lowest_in_the_relaxations_eV": {"PBEsol": 1.05}}], "clean_slab_in_PBEsol": {"work_function_eV": 4.79, "atom_of_the_terrace": {"neighbours_within_3.0_ang": 9, "filled_d_states'_centre_relative_to_the_Fermi_level_eV": -2.6}, "atom_of_the_foot": {"neighbours_within_3.0_ang": 10, "filled_d_states'_centre_relative_to_the_Fermi_level_eV": -2.67}, "atom_of_the_edge": {"neighbours_within_3.0_ang": 7, "filled_d_states'_centre_relative_to_the_Fermi_level_eV": -2.42}}, "bulk_lattices_ang": {"r²SCAN+rVV10": {"a": 3.571}, "PBEsol": {"a": 3.57}, "RPBE": {"a": 3.677}}, "run_times": ["r²SCAN+rVV10 fit of a bulk lattice, in VASP (1 atoms): 269 s on 16 vCPUs (AMD EPYC).", "PBEsol fit of a bulk lattice, in VASP (1 atoms): 50 s on 16 vCPUs (AMD EPYC).", "RPBE fit of a bulk lattice, in VASP (1 atoms): 55 s on 16 vCPUs (AMD EPYC).", "PBEsol relaxation of a slab, in VASP (28 atoms): 550 s on 16 vCPUs (AMD EPYC).", "PBEsol relaxation of a slab, in VASP, 6 runs (85 atoms): 1,045 to 1,863 s each on 32 vCPUs (AMD EPYC, Intel Xeon).", "PBEsol relaxation of a slab, in VASP, which ended unfinished, 4 runs (85 atoms): 1,664 to 2,117 s each on 32 vCPUs (AMD EPYC, Intel Xeon).", "PBEsol single point of a slab, in VASP, 6 runs (84 to 85 atoms): 713 to 1,050 s each on 32 vCPUs (AMD EPYC, Intel Xeon).", "r²SCAN+rVV10 single point of a slab, in VASP, 4 runs (85 atoms): 1,006 to 2,124 s each on 32 vCPUs (AMD EPYC, Intel Xeon).", "RPBE single point of a slab, in VASP, 4 runs (85 atoms): 1,068 to 1,240 s each on 32 vCPUs (AMD EPYC)."]}